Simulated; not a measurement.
{"material": "P6₃/mmc RhTe(10-11) on P2₁/c As₂Se₃(010)", "family": "metals on semiconductors and insulators", "design": {"substrate": "As2Se3", "film": "RhTe", "fit": 1}, "method": "One abrupt interface between two stoichiometric slabs in vacuum, at 0 K, with the film strained to the substrate. Indices are on the axes of each space group's standard setting. Each crystal was relaxed beforehand in r²SCAN+rVV10 in VASP. The learned potential PET-MAD ranked its faces and endings, and with D3 chose the arrangement, and but for magnetic metals and some other magnets set the film's thinning and inner displacements and each slab's far face, which DFT holds as they are. r²SCAN+rVV10 in our DFT code (PAW, 480 eV, dipole correction) relaxed up to 6 Å on each side of the interface, and the same atoms of each slab alone, for up to three pairs of endings. The values are those of the pair with the highest work of separation less the cost of its two cuts, which is the potential's less what the bare slabs gain in DFT. That pair's bare film is then compared, by its shape, with a table, made once beforehand, of the substrates that this library's calculations relaxed for the same cut of its face. Here the most like of them lies clearly above the lowest in a cell that tiles this one, of those with no more paired anions. So the film is also started from that lowest slab, strained to fit, and relaxed and run in the same way as the search's. It ends 0.67 J/m² lower, so the work of separation, the film's bare levels and the dipole are that film's. Band edges are those of the unstrained bulk crystals in HSE06, plus any spin–orbit shift, lined up by the atoms' potentials in each slab's middle, and followed to the interface along any field there. The spin–orbit shifts of As₂Se₃ are from r²SCAN in VASP.", "check_against_measurements": {"summary": "The barriers were compared with published measurements on 249 pairs, whatever face was measured and with a pair's two barriers related by its measured gap, and were 0.45 eV off for electrons and 0.53 for holes (root mean square), with the largest misses on wide gaps. Their differences between two substrates under one metal beat predicting none, though for electrons only narrowly without the gaps of over 5 eV, but those between two metals on one substrate didn't: they were 0.44 eV off against 0.38, though 70% of those measured at 0.2 eV or more had the right sign. The works were compared with those of 62 pairs, mostly from liquid drops on ceramics or glass and then raised by 28% (the median by which the solid metals' calculated surface energies exceed their liquids' measured surface tensions), and were 0.76 J/m² too high on average, most of all on nitrides, SiC and diamond, and their differences were worse than predicting none (1.04 against 0.54 J/m²). The dipole is unchecked. Where two metals' barriers were calculated to differ by 0.65 eV or more, the measured difference was typically a third of that, so a ranking of metals is the calculation's, and may not hold in real contacts. The 25 electron barriers that were calculated at 0.6 eV or less, with 1.5 eV or more for holes, were 0.5 eV too low on average. About a fifth of the library was added after this comparison: most of its magnets, ordered alloys and semimetals, every crystal of over 24 atoms, and those with Pr, Nd or a noble gas. Eleven electron barriers with those metals, seven of them Cr's, were then 0.77 eV off, or 0.43 without Cr on BN, which was 2.2 eV too low. Three more were stopped unfinished.", "properties": {"electron barrier": {"bar": "missed, with an error in a change of substrate of 0.63 eV, against a bar of 0.40 and 1.31 for predicting no change", "least_change_taken_as_resolved": "0.65 eV"}, "hole barrier": {"bar": "missed, with an error in a change of substrate of 0.80 eV, against a bar of 0.40 and 1.71 for predicting no change", "least_change_taken_as_resolved": "0.8 eV"}}, "failed": {"a barrier's change between two metals on one substrate": "an error of 0.44 eV, against a bar of 0.40 and 0.38 for predicting no change", "work of separation": "an error in a change of 1.04 J/m², against a bar of 0.45 and 0.54 for predicting no change"}}, "known_limit": "Against measurements of liquid metals on crystals with a gap, this method's works of separation did worse than predicting no change. They are those of ideal, clean faces, and can be many times the measured ones, above all on diamond, SiC and nitrides.", "warnings": ["Nothing tests how far the two crystals would react in time, or whether this interface could be grown. Other faces, endings or oxygen contents can give very different values."], "caution": "Some of these results are doubtful; see the notes after them.", "substrate": {"formula": "As2Se3", "space_group": "P2_1/c", "lattice_lengths_A": [4.306, 9.982, 12.828], "face": "(010)", "cells_in_the_ending": 1, "outer_planes_before_relaxing": "Se₂, As₂Se at 1.0 Å, As₂Se at 2.2 Å, Se₂ at 3.0 Å", "on_the_relaxed_bare_face": "each element's outermost atom lies at a depth of 0.0 Å for Se and 0.8 Å for As", "hse06_gap_eV": 1.95, "r2scan_rvv10_gap_without_spin_orbit_coupling_eV": 1.47, "spin_orbit_coupling_included": true, "bare_ionisation_energy_eV": 5.66, "bare_electron_affinity_eV": 3.71}, "film": {"formula": "RhTe", "space_group": "P6_3/mmc", "lattice_lengths_A": [4.006, 4.006, 5.693], "face": "(10-11)", "cells_in_the_ending": 1, "outer_planes_before_relaxing": "Rh, RhTe at 1.4 Å, Te at 1.7 Å, Rh at 3.0 Å", "on_the_relaxed_bare_face": "each element's outermost atom lies at a depth of 0.0 Å for Te and 0.7 Å for Rh", "note": "The lattice lengths are the unstrained crystal's, and the bare levels the strained film's.", "bare_work_function_eV": 4.72}, "fit": "6 cells of RhTe(10-11) on 3 of As₂Se₃(010), with [1-210] along [101], in 156.6 Å² and 246 atoms; the film is strained by +0.9% and −3.2% in the plane and +2.1% along its normal", "values": {"electron_barrier_eV": 0.89, "hole_barrier_eV": 1.06, "work_of_separation_J_per_m2": 0.58, "shortest_distance_across_A": 2.34, "interface_dipole_eV": 0.12}, "standard_errors": {}, "definitions": {"electron_barrier_eV": "The substrate's conduction edge less the Fermi level.", "hole_barrier_eV": "The Fermi level less the substrate's valence edge.", "work_of_separation_J_per_m2": "The energy to part the interface into two relaxed slabs, with the film still strained.", "shortest_distance_across_A": "The shortest distance between an atom of the substrate and one of the film.", "interface_dipole_eV": "How far joining raises the film's levels against the substrate's, from where a common vacuum level puts them."}, "search": ["the learned potential PET-MAD, with D3's dispersion, relaxed 32 placings of 2 pairs of endings, and has a work of separation of 1.29 J/m² for this one, against its own bare slabs", "As₂Se₃ ends, before relaxing and in one cell of its face, in Se₂, As₂Se at 1.0 Å, As₂Se at 2.2 Å, Se₂ at 3.0 Å", "RhTe ends, before relaxing and in one cell of its face, in Rh, RhTe at 1.4 Å, Te at 1.7 Å, Rh at 3.0 Å"], "other_endings": ["with RhTe ending in RhTe, Te at 0.5 Å, Rh at 1.7 Å, RhTe at 3.1 Å, the search's own cells rank 0.91 J/m² behind in the same DFT, and that pair was taken no further"], "bonding": "shortest distance across 2.34 Å (Rh–As, the film's atom first); contacts within 1.17 times their covalent radii and 0.7 Å of both atoms' shortest: Rh–As 4.5 per nm² at 2.34–2.41 Å, Rh–Se 7.0 per nm² at 2.40–2.64 Å, Te–Se 0.6 per nm² at 2.95 Å", "structure": {"cell_A": [[-0.109, 12.122, 0.0], [-12.919, 0.0, 0.0], [0.0, 0.0, 50.4]], "symbols": "Se Se As As Se Se As As Se Se Se Se As As Se Se As As Se Se Se Se As As Se Se As As Se Se Se Se As As Se Se As As Se Se Se Se As As Se Se As As Se Se Se Se As As Se Se As As Se Se Se Se As As Se Se As As Se Se Se Se As As Se Se As As Se Se Se Se As As Se Se As As Se Se Se Se As As Se Se As As Se Se Se Se As As Se Se As As Se Se Se Se As As Se Se As As Se Se Se Se As As Se Se As As Se Se Se Se As As Se Se As As Se Se Se Se As As Se Se As As Se Se Te Rh Te Rh Te Rh Te Rh Te Rh Te Rh Te Rh Te Rh Te Rh Te Rh Te Rh Te Rh Te Rh Te Rh Te Rh Te Rh Te Rh Te Rh Te Rh Te Rh Te Rh Te Rh Te Rh Te Rh Te Rh Te Rh Te Rh Te Rh Te Rh Te Rh Te Rh Te Rh Te Rh Te Rh Te Rh Te Rh Te Rh Te Rh Te Rh Te Rh Te Rh Te Rh Te Rh Te Rh Te Rh Te Rh Te Rh Te Rh", "substrate_atoms": 150, "positions_from_the_learned_potential_A": [[-6.3, 10.37, 7.62], [-6.23, 4.96, 7.78], [-4.76, 12.05, 8.47], [-4.67, 3.3, 8.62], [-8.28, 7.64, 8.67], [-6.08, 1.57, 9.61], [-6.87, 9.35, 9.71], [-6.87, 6.02, 9.83], [-8.44, 11.0, 10.53], [-8.4, 4.33, 10.71], [-4.49, 7.92, 12.61], [-4.44, 1.18, 12.89], [-6.0, 6.2, 13.46], [-6.0, 2.86, 13.67], [-6.81, 10.65, 13.72], [-4.6, 4.59, 14.68], [-8.21, 8.92, 14.73], [-8.1, 0.13, 14.95], [-6.64, 7.25, 15.51], [-6.59, 1.86, 15.79], [-6.44, 10.26, 17.6], [-6.39, 4.88, 17.88], [-4.93, 11.99, 18.45], [-4.82, 3.2, 18.67], [-8.43, 7.53, 18.71], [-6.22, 1.47, 19.67], [-7.02, 9.26, 19.72], [-7.03, 5.93, 19.94], [-8.59, 10.94, 20.5], [-8.54, 4.2, 20.78], [-4.49, 7.92, 22.59], [-4.44, 1.18, 22.88], [-6.0, 6.2, 23.44], [-6.0, 2.86, 23.66], [-6.81, 10.65, 23.7], [-4.6, 4.59, 24.66], [-8.21, 8.92, 24.71], [-8.1, 0.13, 24.93], [-6.64, 7.25, 25.49], [-6.59, 1.86, 25.78], [-5.89, 10.15, 27.54], [-6.74, 4.75, 28.18], [-4.23, 11.72, 28.27], [-4.33, 3.14, 28.52], [-8.3, 7.96, 29.37], [-5.65, 1.23, 29.16], [-5.95, 8.87, 29.57], [-7.09, 6.04, 30.28], [-8.15, 11.15, 30.38], [-7.81, 2.93, 30.68], [-1.99, 10.37, 7.62], [-1.93, 4.96, 7.78], [-0.45, 12.05, 8.47], [-0.37, 3.3, 8.62], [-3.98, 7.64, 8.67], [-1.77, 1.57, 9.61], [-2.56, 9.35, 9.71], [-2.56, 6.02, 9.83], [-4.14, 11.0, 10.53], [-4.09, 4.33, 10.71], [-0.18, 7.92, 12.61], [-0.13, 1.18, 12.89], [-1.69, 6.2, 13.46], [-1.7, 2.86, 13.67], [-2.5, 10.65, 13.72], [-0.29, 4.59, 14.68], [-3.91, 8.92, 14.73], [-3.79, 0.13, 14.95], [-2.34, 7.25, 15.51], [-2.28, 1.86, 15.79], [-2.13, 10.26, 17.6], [-2.08, 4.88, 17.88], [-0.63, 11.99, 18.45], [-0.51, 3.2, 18.67], [-4.12, 7.53, 18.71], [-1.91, 1.47, 19.67], [-2.72, 9.26, 19.72], [-2.72, 5.93, 19.94], [-4.29, 10.94, 20.5], [-4.23, 4.2, 20.78], [-0.18, 7.92, 22.59], [-0.13, 1.18, 22.88], [-1.69, 6.2, 23.44], [-1.7, 2.86, 23.66], [-2.5, 10.65, 23.7], [-0.29, 4.59, 24.66], [-3.91, 8.92, 24.71], [-3.79, 0.13, 24.93], [-2.34, 7.25, 25.49], [-2.28, 1.86, 25.78], [-1.53, 9.43, 28.4], [-1.85, 5.36, 28.12], [-0.25, 11.46, 28.38], [-0.53, 3.42, 28.55], [-4.51, 7.26, 28.41], [-2.23, 2.03, 29.67], [-2.21, 9.21, 30.75], [-3.15, 6.09, 30.07], [-4.17, 10.86, 30.77], [-4.45, 4.06, 30.77], [-10.61, 10.37, 7.62], [-10.54, 4.96, 7.78], [-9.07, 12.05, 8.47], [-8.98, 3.3, 8.62], [-12.59, 7.64, 8.67], [-10.39, 1.57, 9.61], [-11.17, 9.35, 9.71], [-11.17, 6.02, 9.83], [-12.75, 11.0, 10.53], [-12.7, 4.33, 10.71], [-8.8, 7.92, 12.61], [-8.74, 1.18, 12.89], [-10.3, 6.2, 13.46], [-10.31, 2.86, 13.67], [-11.11, 10.65, 13.72], [-8.91, 4.59, 14.68], [-12.52, 8.92, 14.73], [-12.4, 0.13, 14.95], [-10.95, 7.25, 15.51], [-10.89, 1.86, 15.79], [-10.75, 10.26, 17.6], [-10.69, 4.88, 17.88], [-9.24, 11.99, 18.45], [-9.12, 3.2, 18.67], [-12.74, 7.53, 18.71], [-10.53, 1.47, 19.67], [-11.33, 9.26, 19.72], [-11.34, 5.93, 19.94], [-12.9, 10.94, 20.5], [-12.85, 4.2, 20.78], [-8.8, 7.92, 22.59], [-8.74, 1.18, 22.88], [-10.3, 6.2, 23.44], [-10.31, 2.86, 23.66], [-11.11, 10.65, 23.7], [-8.91, 4.59, 24.66], [-12.52, 8.92, 24.71], [-12.4, 0.13, 24.93], [-10.95, 7.25, 25.49], [-10.89, 1.86, 25.78], [-11.09, 10.23, 27.9], [-10.18, 4.72, 27.95], [-9.34, 11.82, 28.32], [-8.49, 3.03, 28.32], [-11.79, 7.22, 29.66], [-10.4, 1.23, 29.78], [-11.24, 9.24, 30.93], [-10.57, 5.28, 30.23], [-12.95, 12.03, 30.72], [-12.46, 3.9, 30.73], [-11.07, 6.93, 42.78], [-12.81, 8.94, 42.26], [-1.52, 6.91, 42.35], [-10.31, 8.94, 41.05], [-12.59, 8.95, 39.7], [-1.39, 6.93, 39.59], [-9.65, 6.93, 39.34], [-11.97, 6.93, 38.02], [-1.39, 6.91, 36.78], [-9.54, 6.91, 36.67], [-11.27, 8.9, 36.25], [-0.73, 8.88, 35.08], [-9.44, 6.96, 33.32], [-11.26, 8.94, 33.34], [-0.07, 6.91, 33.17], [-8.92, 9.14, 31.51], [-4.63, 8.95, 42.78], [-6.37, 10.96, 42.26], [-8.0, 8.93, 42.35], [-3.87, 10.96, 41.05], [-6.15, 10.97, 39.7], [-7.87, 8.95, 39.59], [-3.21, 8.95, 39.34], [-5.53, 8.95, 38.02], [-7.84, 8.97, 36.72], [-3.18, 8.91, 36.56], [-4.92, 10.97, 36.17], [-7.24, 10.95, 34.9], [-3.16, 8.91, 33.91], [-4.72, 10.94, 33.3], [-6.56, 8.93, 33.11], [-2.01, 11.25, 31.91], [-11.04, 2.89, 42.78], [-12.77, 4.9, 42.26], [-1.48, 2.87, 42.35], [-10.27, 4.9, 41.05], [-12.55, 4.91, 39.7], [-1.35, 2.89, 39.59], [-9.61, 2.89, 39.34], [-11.93, 2.89, 38.02], [-1.38, 2.92, 36.81], [-9.54, 2.86, 36.6], [-11.25, 4.91, 36.2], [-0.7, 4.94, 35.03], [-9.55, 2.87, 33.67], [-11.21, 4.92, 33.48], [-0.17, 2.84, 33.41], [-8.7, 4.96, 31.71], [-4.59, 4.91, 42.78], [-6.33, 6.92, 42.26], [-7.96, 4.89, 42.35], [-3.83, 6.92, 41.05], [-6.11, 6.93, 39.7], [-7.83, 4.91, 39.59], [-3.17, 4.91, 39.34], [-5.49, 4.91, 38.02], [-7.83, 4.91, 36.77], [-3.15, 4.91, 36.49], [-4.95, 6.92, 36.26], [-7.31, 6.98, 34.95], [-2.98, 5.03, 33.65], [-4.84, 6.91, 33.59], [-6.61, 4.91, 33.4], [-2.47, 7.24, 31.99], [-11.11, 10.97, 42.78], [-12.74, 0.86, 42.26], [-1.56, 10.95, 42.35], [-10.24, 0.86, 41.05], [-12.52, 0.87, 39.7], [-1.43, 10.97, 39.59], [-9.69, 10.97, 39.34], [-12.01, 10.97, 38.02], [-1.46, 10.94, 36.83], [-9.59, 10.96, 36.58], [-11.24, 0.85, 36.31], [-0.71, 0.9, 35.17], [-9.51, 11.02, 33.55], [-11.22, 0.83, 33.69], [-0.11, 10.93, 33.58], [-8.81, 1.01, 31.76], [-4.56, 0.87, 42.78], [-6.3, 2.88, 42.26], [-7.92, 0.85, 42.35], [-3.8, 2.88, 41.05], [-6.08, 2.89, 39.7], [-7.79, 0.87, 39.59], [-3.14, 0.87, 39.34], [-5.45, 0.87, 38.02], [-7.77, 0.84, 36.73], [-3.12, 0.88, 36.5], [-4.87, 2.89, 36.27], [-7.22, 2.87, 35.0], [-3.0, 0.94, 33.66], [-4.78, 2.9, 33.63], [-6.52, 0.87, 33.24], [-2.6, 3.08, 31.9]], "relaxed_positions_A": [[-6.3, 10.37, 7.62], [-6.23, 4.96, 7.78], [-4.76, 12.05, 8.47], [-4.67, 3.3, 8.62], [-8.28, 7.64, 8.67], [-6.08, 1.57, 9.61], [-6.87, 9.35, 9.71], [-6.87, 6.02, 9.83], [-8.44, 11.0, 10.53], [-8.4, 4.33, 10.71], [-4.49, 7.92, 12.61], [-4.44, 1.18, 12.89], [-6.0, 6.2, 13.46], [-6.0, 2.86, 13.67], [-6.81, 10.65, 13.72], [-4.6, 4.59, 14.68], [-8.21, 8.92, 14.73], [-8.1, 0.13, 14.95], [-6.64, 7.25, 15.51], [-6.59, 1.86, 15.79], [-6.44, 10.26, 17.6], [-6.39, 4.88, 17.88], [-4.93, 11.99, 18.45], [-4.82, 3.2, 18.67], [-8.43, 7.53, 18.71], [-6.22, 1.47, 19.67], [-7.02, 9.26, 19.72], [-7.03, 5.93, 19.94], [-8.59, 10.94, 20.5], [-8.54, 4.2, 20.78], [-4.49, 7.92, 22.59], [-4.44, 1.18, 22.88], [-6.0, 6.2, 23.44], [-6.0, 2.86, 23.66], [-6.81, 10.65, 23.7], [-4.6, 4.59, 24.66], [-8.21, 8.92, 24.71], [-8.1, 0.13, 24.93], [-6.64, 7.25, 25.49], [-6.59, 1.86, 25.78], [-5.98, 10.17, 27.56], [-6.82, 4.85, 28.18], [-4.25, 11.67, 28.28], [-4.21, 3.06, 28.47], [-8.35, 8.02, 29.42], [-5.64, 1.23, 29.15], [-5.92, 8.78, 29.55], [-7.19, 6.06, 30.29], [-8.14, 11.19, 30.42], [-7.88, 2.93, 30.67], [-1.99, 10.37, 7.62], [-1.93, 4.96, 7.78], [-0.45, 12.05, 8.47], [-0.37, 3.3, 8.62], [-3.98, 7.64, 8.67], [-1.77, 1.57, 9.61], [-2.56, 9.35, 9.71], [-2.56, 6.02, 9.83], [-4.14, 11.0, 10.53], [-4.09, 4.33, 10.71], [-0.18, 7.92, 12.61], [-0.13, 1.18, 12.89], [-1.69, 6.2, 13.46], [-1.7, 2.86, 13.67], [-2.5, 10.65, 13.72], [-0.29, 4.59, 14.68], [-3.91, 8.92, 14.73], [-3.79, 0.13, 14.95], [-2.34, 7.25, 15.51], [-2.28, 1.86, 15.79], [-2.13, 10.26, 17.6], [-2.08, 4.88, 17.88], [-0.63, 11.99, 18.45], [-0.51, 3.2, 18.67], [-4.12, 7.53, 18.71], [-1.91, 1.47, 19.67], [-2.72, 9.26, 19.72], [-2.72, 5.93, 19.94], [-4.29, 10.94, 20.5], [-4.23, 4.2, 20.78], [-0.18, 7.92, 22.59], [-0.13, 1.18, 22.88], [-1.69, 6.2, 23.44], [-1.7, 2.86, 23.66], [-2.5, 10.65, 23.7], [-0.29, 4.59, 24.66], [-3.91, 8.92, 24.71], [-3.79, 0.13, 24.93], [-2.34, 7.25, 25.49], [-2.28, 1.86, 25.78], [-1.62, 9.49, 28.34], [-1.86, 5.2, 27.97], [-0.27, 11.46, 28.34], [-0.52, 3.34, 28.53], [-4.43, 7.24, 28.36], [-2.24, 1.94, 29.66], [-2.2, 9.22, 30.76], [-3.07, 6.06, 30.03], [-4.19, 10.86, 30.77], [-4.44, 4.09, 30.66], [-10.61, 10.37, 7.62], [-10.54, 4.96, 7.78], [-9.07, 12.05, 8.47], [-8.98, 3.3, 8.62], [-12.59, 7.64, 8.67], [-10.39, 1.57, 9.61], [-11.17, 9.35, 9.71], [-11.17, 6.02, 9.83], [-12.75, 11.0, 10.53], [-12.7, 4.33, 10.71], [-8.8, 7.92, 12.61], [-8.74, 1.18, 12.89], [-10.3, 6.2, 13.46], [-10.31, 2.86, 13.67], [-11.11, 10.65, 13.72], [-8.91, 4.59, 14.68], [-12.52, 8.92, 14.73], [-12.4, 0.13, 14.95], [-10.95, 7.25, 15.51], [-10.89, 1.86, 15.79], [-10.75, 10.26, 17.6], [-10.69, 4.88, 17.88], [-9.24, 11.99, 18.45], [-9.12, 3.2, 18.67], [-12.74, 7.53, 18.71], [-10.53, 1.47, 19.67], [-11.33, 9.26, 19.72], [-11.34, 5.93, 19.94], [-12.9, 10.94, 20.5], [-12.85, 4.2, 20.78], [-8.8, 7.92, 22.59], [-8.74, 1.18, 22.88], [-10.3, 6.2, 23.44], [-10.31, 2.86, 23.66], [-11.11, 10.65, 23.7], [-8.91, 4.59, 24.66], [-12.52, 8.92, 24.71], [-12.4, 0.13, 24.93], [-10.95, 7.25, 25.49], [-10.89, 1.86, 25.78], [-11.05, 10.29, 27.88], [-10.33, 4.66, 27.99], [-9.38, 11.94, 28.4], [-8.52, 3.11, 28.29], [-11.81, 7.29, 29.65], [-10.51, 1.25, 29.89], [-11.26, 9.25, 30.96], [-10.67, 5.28, 30.28], [-13.03, 12.04, 30.72], [-12.67, 3.99, 30.75], [-11.05, 6.91, 42.75], [-12.79, 8.92, 42.23], [-1.5, 6.89, 42.33], [-10.29, 8.92, 41.03], [-12.57, 8.93, 39.67], [-1.37, 6.91, 39.57], [-9.63, 6.91, 39.32], [-11.95, 6.91, 37.99], [-1.38, 6.88, 36.79], [-9.49, 6.89, 36.69], [-11.25, 8.89, 36.23], [-0.73, 8.82, 35.09], [-9.42, 6.95, 33.33], [-11.24, 8.9, 33.34], [-0.07, 6.89, 33.19], [-8.97, 9.18, 31.56], [-4.61, 8.93, 42.75], [-6.35, 10.94, 42.23], [-7.97, 8.91, 42.33], [-3.85, 10.94, 41.03], [-6.13, 10.95, 39.67], [-7.84, 8.93, 39.57], [-3.19, 8.93, 39.32], [-5.5, 8.93, 37.99], [-7.82, 8.95, 36.72], [-3.15, 8.88, 36.56], [-4.89, 10.96, 36.18], [-7.21, 10.98, 34.91], [-3.13, 8.91, 33.88], [-4.7, 10.94, 33.36], [-6.55, 8.94, 33.13], [-2.04, 11.25, 31.94], [-11.01, 2.87, 42.75], [-12.75, 4.88, 42.23], [-1.46, 2.85, 42.33], [-10.25, 4.88, 41.03], [-12.53, 4.89, 39.67], [-1.33, 2.87, 39.57], [-9.59, 2.86, 39.32], [-11.91, 2.87, 37.99], [-1.36, 2.89, 36.81], [-9.51, 2.85, 36.61], [-11.24, 4.91, 36.21], [-0.71, 4.9, 35.04], [-9.54, 2.85, 33.66], [-11.17, 4.93, 33.55], [-0.15, 2.79, 33.42], [-8.79, 4.96, 31.7], [-4.57, 4.89, 42.75], [-6.31, 6.9, 42.23], [-7.94, 4.87, 42.33], [-3.81, 6.9, 41.03], [-6.09, 6.91, 39.67], [-7.81, 4.89, 39.57], [-3.15, 4.88, 39.32], [-5.47, 4.89, 37.99], [-7.8, 4.89, 36.75], [-3.12, 4.88, 36.52], [-4.93, 6.89, 36.25], [-7.3, 6.98, 34.95], [-2.98, 4.99, 33.67], [-4.79, 6.92, 33.62], [-6.59, 4.89, 33.36], [-2.48, 7.22, 31.98], [-11.09, 10.95, 42.75], [-12.72, 0.84, 42.23], [-1.53, 10.93, 42.33], [-10.22, 0.84, 41.03], [-12.49, 0.85, 39.67], [-1.4, 10.95, 39.57], [-9.66, 10.95, 39.32], [-11.98, 10.95, 37.99], [-1.44, 10.92, 36.84], [-9.56, 10.96, 36.58], [-11.23, 0.84, 36.29], [-0.71, 0.86, 35.18], [-9.49, 11.0, 33.57], [-11.19, 0.8, 33.7], [-0.11, 10.89, 33.57], [-8.83, 1.0, 31.76], [-4.54, 0.85, 42.75], [-6.27, 2.86, 42.23], [-7.9, 0.83, 42.33], [-3.77, 2.86, 41.03], [-6.05, 2.87, 39.67], [-7.77, 0.85, 39.57], [-3.11, 0.84, 39.32], [-5.43, 0.85, 37.99], [-7.75, 0.84, 36.74], [-3.09, 0.86, 36.56], [-4.86, 2.87, 36.25], [-7.22, 2.85, 35.0], [-2.97, 0.95, 33.65], [-4.73, 2.92, 33.65], [-6.5, 0.88, 33.23], [-2.56, 3.15, 31.84]], "largest_force_eV_per_A": 0.03}, "notes_on_the_results": {"warnings": ["The joined cell has rearranged, moving an atom of Se in As₂Se₃ by 1.4 Å, and another search could end elsewhere.", "The crystals have begun to react or mix, and the values include that. These atoms have lost at least half of their shortest bonds to their own crystal, and are bonded to the other: 3 Se of As₂Se₃ (from As to Rh) and 1 As of As₂Se₃ (from Se to Rh).", "Alone, the slab of RhTe has rearranged, moving an atom of Rh by 2.5 Å. Its bare levels are that slab's, and the work is measured against it.", "The joined cell is the search's own, and wasn't started again from the lower bare film, so it may not be the lowest. A lower one would have a higher work, and could have another line-up and dipole.", "The comparison with measurements had each search's own bare slabs and joined cell, so it doesn't test a work that is found this way."]}, "run_times": ["structure search with the learned potential PET-MAD and D3 (246 atoms): 1,031 s on 16 vCPUs (AMD EPYC).", "r²SCAN+rVV10 potentials and edges of a bulk crystal in our DFT code (20 atoms): 7 s on 16 vCPUs (AMD EPYC).", "HSE06 band edges of a bulk crystal in our DFT code (20 atoms): 35 s on 16 vCPUs (AMD EPYC).", "r²SCAN+rVV10 relaxation of a slab in our DFT code, 2 runs (246 atoms): 951 to 1,635 s each on 60 vCPUs (Intel Xeon).", "r²SCAN+rVV10 single point of a slab in our DFT code, 2 runs (246 atoms): 461 to 641 s each on 60 vCPUs (Intel Xeon).", "r²SCAN+rVV10 relaxation of a slab in our DFT code, 3 runs (96 to 150 atoms): 348 to 449 s each on 16 vCPUs (Intel Xeon).", "r²SCAN+rVV10 single point of a slab in our DFT code, 3 runs (96 to 150 atoms): 149 to 406 s each on 16 vCPUs (Intel Xeon).", "r²SCAN+rVV10 relaxation of a slab in our DFT code, with no result as it stopped with an error, 4 runs: 293 to 333 s each on 16 vCPUs (Intel Xeon).", "r²SCAN+rVV10 relaxation of the film that starts from the table's slab in our DFT code (96 atoms): 160 s on 16 vCPUs (Intel Xeon).", "r²SCAN+rVV10 single point of the film that starts from the table's slab in our DFT code (96 atoms): 355 s on 16 vCPUs (Intel Xeon).", "HSE06 band edges of As₂Se₃, at listed points and over the zone, in our DFT code (20 atoms): 42 s on 16 vCPUs (Intel Xeon)."]}